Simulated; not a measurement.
{"material": "Pbcn Mo₂C(010) on R-3c Ga₂O₃(10-11)", "family": "metals on semiconductors and insulators", "design": {"substrate": "Ga2O3 R-3c", "film": "Mo2C", "fit": 1}, "method": "One abrupt interface between two stoichiometric slabs in vacuum, at 0 K, with the film strained to the substrate. Indices are on the axes of each space group's standard setting. Each crystal was relaxed beforehand in r²SCAN+rVV10 in VASP. The learned potential PET-MAD ranked its faces and endings, and with D3 chose the arrangement, and but for magnetic metals and some other magnets set the film's thinning and inner displacements and each slab's far face, which DFT holds as they are. r²SCAN+rVV10 in our DFT code (PAW, 480 eV, dipole correction) relaxed up to 6 Å on each side of the interface, and the same atoms of each slab alone, for up to three pairs of endings. The values are those of the pair whose joined cell has the lowest energy in that DFT, once their unlike far faces are allowed for. The joined cells have the same atoms, and what one far face costs more than another is taken from single points of the same method, on slabs as wide as one repeat of the ending, which have those far faces, as the potential relaxed them, under the same top. Band edges are those of the unstrained bulk crystals in HSE06, plus any spin–orbit shift, lined up by the atoms' potentials in each slab's middle, and followed to the interface along any field there. The spin–orbit shifts of Ga₂O₃ are from r²SCAN in VASP.", "check_against_measurements": {"summary": "The barriers were compared with published measurements on 249 pairs, whatever face was measured and with a pair's two barriers related by its measured gap, and were 0.45 eV off for electrons and 0.53 for holes (root mean square), with the largest misses on wide gaps. Their differences between two substrates under one metal beat predicting none, though for electrons only narrowly without the gaps of over 5 eV, but those between two metals on one substrate didn't: they were 0.44 eV off against 0.38, though 70% of those measured at 0.2 eV or more had the right sign. The works were compared with those of 62 pairs, mostly from liquid drops on ceramics or glass and then raised by 28% (the median by which the solid metals' calculated surface energies exceed their liquids' measured surface tensions), and were 0.76 J/m² too high on average, most of all on nitrides, SiC and diamond, and their differences were worse than predicting none (1.04 against 0.54 J/m²). The dipole is unchecked. Where two metals' barriers were calculated to differ by 0.65 eV or more, the measured difference was typically a third of that, so a ranking of metals is the calculation's, and may not hold in real contacts. The 25 electron barriers that were calculated at 0.6 eV or less, with 1.5 eV or more for holes, were 0.5 eV too low on average. About a fifth of the library was added after this comparison: most of its magnets, ordered alloys and semimetals, every crystal of over 24 atoms, and those with Pr, Nd or a noble gas. Eleven electron barriers with those metals, seven of them Cr's, were then 0.77 eV off, or 0.43 without Cr on BN, which was 2.2 eV too low. Three more were stopped unfinished.", "properties": {"electron barrier": {"bar": "missed, with an error in a change of substrate of 0.63 eV, against a bar of 0.40 and 1.31 for predicting no change", "least_change_taken_as_resolved": "0.65 eV"}, "hole barrier": {"bar": "missed, with an error in a change of substrate of 0.80 eV, against a bar of 0.40 and 1.71 for predicting no change", "least_change_taken_as_resolved": "0.8 eV"}}, "failed": {"a barrier's change between two metals on one substrate": "an error of 0.44 eV, against a bar of 0.40 and 0.38 for predicting no change", "work of separation": "an error in a change of 1.04 J/m², against a bar of 0.45 and 0.54 for predicting no change"}}, "known_limit": "Against measurements of liquid metals on crystals with a gap, this method's works of separation did worse than predicting no change. They are those of ideal, clean faces, and can be many times the measured ones, above all on diamond, SiC and nitrides. Our DFT code often warns that a k-mesh, which is shifted off Γ, lacks the crystal's symmetry. For 107 bulk crystals with that warning, the HSE06 gaps were within 0.1 eV of VASP's. Its effect on the slabs is untested.", "warnings": ["Nothing tests how far the two crystals would react in time, or whether this interface could be grown. Other faces, endings or oxygen contents can give very different values."], "caution": "Some of these results are doubtful; see the notes after them.", "substrate": {"formula": "Ga2O3", "space_group": "R-3c", "lattice_lengths_A": [4.985, 4.985, 13.421], "face": "(10-11)", "cells_in_the_ending": 1, "outer_planes_before_relaxing": "O, Ga at 0.4 Å, O at 0.8 Å, Ga at 1.2 Å", "on_the_relaxed_bare_face": "each element's outermost atom lies at a depth of 0.0 Å for O and 0.7 Å for Ga", "hse06_gap_eV": 4.63, "r2scan_rvv10_gap_without_spin_orbit_coupling_eV": 3.53, "spin_orbit_coupling_included": true, "bare_ionisation_energy_eV": 9.11, "bare_electron_affinity_eV": 4.48}, "film": {"formula": "Mo2C", "space_group": "Pbcn", "lattice_lengths_A": [4.721, 6.046, 5.207], "face": "(010)", "cells_in_the_ending": 1, "outer_planes_before_relaxing": "Mo₂C, Mo₂C at 1.5 Å", "on_the_relaxed_bare_face": "each element's outermost atom lies at a depth of 0.0 Å for C and 0.3 Å for Mo", "note": "The lattice lengths are the unstrained crystal's, and the bare levels the strained film's.", "bare_work_function_eV": 4.25}, "fit": "2 cells of Mo₂C(010) on 2 of Ga₂O₃(10-11), with [001] along [1-210], in 46.9 Å² and 138 atoms; the film is strained by −0.4% and −4.3% in the plane and +2.5% along its normal", "values": {"electron_barrier_eV": 0.89, "hole_barrier_eV": 3.74, "work_of_separation_J_per_m2": 2.69, "shortest_distance_across_A": 2.05, "interface_dipole_eV": -1.13}, "standard_errors": {}, "definitions": {"electron_barrier_eV": "The substrate's conduction edge less the Fermi level.", "hole_barrier_eV": "The Fermi level less the substrate's valence edge.", "work_of_separation_J_per_m2": "The energy to part the interface into two relaxed slabs, with the film still strained.", "shortest_distance_across_A": "The shortest distance between an atom of the substrate and one of the film.", "interface_dipole_eV": "How far joining raises the film's levels against the substrate's, from where a common vacuum level puts them."}, "search": ["the learned potential PET-MAD, with D3's dispersion, relaxed 32 placings of 2 pairs of endings, and has a work of separation of 2.70 J/m² for this one", "Ga₂O₃ ends, before relaxing and in one cell of its face, in O, Ga at 0.4 Å, O at 0.8 Å, Ga at 1.2 Å", "Mo₂C ends, before relaxing and in one cell of its face, in Mo₂C, Mo₂C at 1.5 Å"], "other_endings": ["in the same DFT with Mo₂C ending in another arrangement of the same planes, which ranks 0.16 J/m² behind: electron barrier 0.56 eV, hole barrier 4.07 eV, dipole −0.63 eV and work of separation 2.74 J/m², with a bare work function of 4.41 eV for Mo₂C and Mo–O nearest across (its joined cell's furthest atom, of Ga, moved 1.40 Å; less sure, for a rearranged joined cell and the start of a reaction or of mixing)"], "bonding": "shortest distance across 2.05 Å (Mo–O, the film's atom first); contacts within 1.17 times their covalent radii and 0.7 Å of both atoms' shortest: Mo–O 10.7 per nm² at 2.05–2.53 Å, Mo–Ga 6.4 per nm² at 2.60–2.72 Å", "structure": {"cell_A": [[4.985, 0.0, 0.0], [0.0, 9.399, 0.0], [0.0, 0.0, 44.8]], "symbols": "O Ga O Ga O O Ga O Ga O O Ga O Ga O O Ga O Ga O O Ga O Ga O O Ga O Ga O O Ga O Ga O O Ga O Ga O O Ga O Ga O O Ga O Ga O O Ga O Ga O O Ga O Ga O O Ga O Ga O O Ga O Ga O O Ga O Ga O O Ga O Ga O O Ga O Ga O O Ga O Ga O C Mo Mo Mo Mo C C Mo Mo Mo Mo C C Mo Mo Mo Mo C C Mo Mo Mo Mo C C Mo Mo Mo Mo C C Mo Mo Mo Mo C C Mo Mo Mo Mo C C Mo Mo Mo Mo C", "substrate_atoms": 90, "positions_from_the_learned_potential_A": [[1.04, 4.53, 7.11], [2.55, 3.93, 7.85], [3.79, 2.56, 7.96], [2.79, 0.97, 8.32], [0.96, 0.72, 8.6], [1.71, 3.15, 9.41], [0.03, 2.32, 9.51], [3.58, 0.95, 10.08], [2.49, 4.29, 10.66], [4.25, 3.58, 10.85], [0.78, 1.32, 11.32], [2.5, 0.6, 11.68], [1.49, 3.94, 12.2], [0.0, 2.58, 12.57], [3.25, 1.84, 12.95], [4.23, 4.33, 13.39], [2.49, 3.58, 13.76], [0.98, 2.24, 14.19], [2.49, 0.89, 14.63], [4.23, 0.15, 15.0], [3.25, 2.64, 15.44], [0.0, 1.89, 15.82], [1.51, 0.55, 16.25], [2.49, 3.9, 16.68], [0.76, 3.16, 17.06], [4.23, 0.95, 17.5], [2.49, 0.21, 17.87], [3.47, 3.56, 18.3], [0.0, 2.22, 18.74], [1.74, 1.47, 19.11], [0.76, 3.96, 19.55], [2.5, 3.25, 19.92], [4.0, 1.89, 20.36], [2.47, 0.53, 20.74], [3.27, 4.46, 21.22], [1.7, 2.28, 21.62], [4.97, 1.5, 21.93], [3.47, 0.2, 22.34], [2.43, 3.47, 22.92], [4.14, 2.71, 23.33], [0.76, 0.54, 23.56], [0.04, 4.45, 23.94], [1.34, 3.17, 24.53], [4.85, 1.65, 24.84], [3.0, 0.92, 25.31], [3.53, 9.23, 7.11], [0.05, 8.63, 7.85], [1.29, 7.26, 7.96], [0.3, 5.67, 8.32], [3.45, 5.42, 8.6], [4.2, 7.85, 9.41], [2.52, 7.02, 9.51], [1.09, 5.65, 10.08], [4.98, 8.99, 10.66], [1.75, 8.27, 10.85], [3.27, 6.02, 11.32], [0.01, 5.3, 11.68], [3.98, 8.64, 12.2], [2.49, 7.28, 12.57], [0.76, 6.54, 12.95], [1.74, 9.03, 13.39], [0.0, 8.28, 13.76], [3.47, 6.94, 14.19], [0.0, 5.59, 14.63], [1.74, 4.85, 15.0], [0.76, 7.34, 15.44], [2.49, 6.59, 15.82], [4.01, 5.25, 16.25], [0.0, 8.6, 16.68], [3.25, 7.86, 17.06], [1.74, 5.65, 17.5], [0.0, 4.91, 17.87], [0.98, 8.26, 18.3], [2.49, 6.92, 18.74], [4.23, 6.17, 19.11], [3.25, 8.66, 19.55], [4.98, 7.91, 19.89], [1.52, 6.56, 20.39], [4.98, 5.23, 20.77], [0.75, 9.16, 21.13], [4.22, 6.95, 21.63], [2.49, 6.22, 22.02], [1.0, 4.87, 22.42], [0.04, 8.21, 22.81], [1.74, 7.49, 23.28], [3.29, 5.2, 23.69], [2.51, 9.17, 23.89], [4.07, 8.04, 24.45], [3.2, 6.49, 25.06], [0.15, 5.65, 25.46], [0.46, 5.63, 37.69], [1.97, 4.37, 37.32], [3.94, 6.89, 37.32], [1.3, 6.87, 36.05], [4.61, 4.39, 36.05], [2.95, 5.63, 36.07], [0.46, 7.98, 34.45], [3.77, 6.78, 34.46], [2.13, 4.48, 34.46], [4.62, 4.48, 32.93], [1.28, 6.78, 32.94], [2.95, 7.98, 32.95], [0.46, 5.64, 31.37], [2.12, 4.43, 31.39], [3.77, 6.84, 31.38], [1.26, 6.84, 29.84], [4.63, 4.44, 29.88], [2.94, 5.62, 29.91], [0.4, 8.02, 28.2], [3.74, 6.82, 28.4], [2.16, 4.49, 28.31], [4.55, 4.53, 27.05], [1.35, 6.67, 26.89], [2.84, 7.93, 26.81], [0.46, 0.93, 37.69], [1.97, 9.07, 37.32], [3.94, 2.19, 37.32], [1.3, 2.17, 36.05], [4.61, 9.09, 36.05], [2.95, 0.93, 36.07], [0.46, 3.29, 34.45], [3.77, 2.08, 34.46], [2.13, 9.18, 34.46], [4.62, 9.18, 32.93], [1.28, 2.08, 32.94], [2.95, 3.28, 32.95], [0.45, 0.93, 31.37], [2.11, 9.13, 31.37], [3.78, 2.14, 31.37], [1.29, 2.13, 29.86], [4.6, 9.14, 29.86], [2.94, 0.93, 29.87], [0.53, 3.23, 28.25], [3.85, 2.02, 28.3], [2.04, 9.22, 28.31], [4.28, 9.26, 26.8], [1.61, 2.11, 26.7], [3.09, 3.36, 26.72]], "relaxed_positions_A": [[1.04, 4.53, 7.11], [2.55, 3.93, 7.85], [3.79, 2.56, 7.96], [2.79, 0.97, 8.32], [0.96, 0.72, 8.6], [1.71, 3.15, 9.41], [0.03, 2.32, 9.51], [3.58, 0.95, 10.08], [2.49, 4.29, 10.66], [4.25, 3.58, 10.85], [0.78, 1.32, 11.32], [2.5, 0.6, 11.68], [1.49, 3.94, 12.2], [0.0, 2.58, 12.57], [3.25, 1.84, 12.95], [4.23, 4.33, 13.39], [2.49, 3.58, 13.76], [0.98, 2.24, 14.19], [2.49, 0.89, 14.63], [4.23, 0.15, 15.0], [3.25, 2.64, 15.44], [0.0, 1.89, 15.82], [1.51, 0.55, 16.25], [2.49, 3.9, 16.68], [0.76, 3.16, 17.06], [4.23, 0.95, 17.5], [2.49, 0.21, 17.87], [3.47, 3.56, 18.3], [0.0, 2.22, 18.74], [1.74, 1.47, 19.11], [0.76, 3.96, 19.55], [2.5, 3.25, 19.95], [4.0, 1.89, 20.35], [2.47, 0.53, 20.75], [3.27, 4.47, 21.2], [1.7, 2.29, 21.61], [4.97, 1.5, 21.95], [3.46, 0.2, 22.34], [2.44, 3.47, 22.95], [4.14, 2.71, 23.32], [0.76, 0.54, 23.56], [0.05, 4.46, 23.95], [1.35, 3.19, 24.52], [4.86, 1.67, 24.85], [3.01, 0.91, 25.31], [3.53, 9.23, 7.11], [0.05, 8.63, 7.85], [1.29, 7.26, 7.96], [0.3, 5.67, 8.32], [3.45, 5.42, 8.6], [4.2, 7.85, 9.41], [2.52, 7.02, 9.51], [1.09, 5.65, 10.08], [4.98, 8.99, 10.66], [1.75, 8.27, 10.85], [3.27, 6.02, 11.32], [0.01, 5.3, 11.68], [3.98, 8.64, 12.2], [2.49, 7.28, 12.57], [0.76, 6.54, 12.95], [1.74, 9.03, 13.39], [0.0, 8.28, 13.76], [3.47, 6.94, 14.19], [0.0, 5.59, 14.63], [1.74, 4.85, 15.0], [0.76, 7.34, 15.44], [2.49, 6.59, 15.82], [4.01, 5.25, 16.25], [0.0, 8.6, 16.68], [3.25, 7.86, 17.06], [1.74, 5.65, 17.5], [0.0, 4.91, 17.87], [0.98, 8.26, 18.3], [2.49, 6.92, 18.74], [4.23, 6.17, 19.11], [3.25, 8.66, 19.55], [4.98, 7.91, 19.91], [1.52, 6.56, 20.37], [4.98, 5.23, 20.78], [0.75, 9.18, 21.12], [4.22, 6.95, 21.61], [2.49, 6.22, 22.03], [1.0, 4.88, 22.4], [0.03, 8.21, 22.82], [1.73, 7.49, 23.24], [3.3, 5.2, 23.66], [2.51, 9.16, 23.91], [4.05, 8.03, 24.44], [3.22, 6.46, 25.1], [0.13, 5.68, 25.46], [0.49, 5.62, 37.71], [1.99, 4.36, 37.34], [3.97, 6.87, 37.33], [1.32, 6.86, 36.07], [4.64, 4.37, 36.07], [2.98, 5.61, 36.09], [0.48, 7.97, 34.47], [3.8, 6.76, 34.48], [2.16, 4.47, 34.48], [4.65, 4.46, 32.95], [1.31, 6.76, 32.96], [2.98, 7.96, 32.96], [0.48, 5.61, 31.4], [2.15, 4.42, 31.41], [3.8, 6.82, 31.41], [1.28, 6.83, 29.88], [4.66, 4.4, 29.89], [2.96, 5.58, 29.89], [0.42, 8.0, 28.24], [3.78, 6.82, 28.43], [2.2, 4.48, 28.28], [4.61, 4.5, 27.06], [1.37, 6.69, 26.91], [2.88, 7.94, 26.85], [0.49, 0.92, 37.71], [1.99, 9.06, 37.34], [3.97, 2.17, 37.33], [1.32, 2.16, 36.07], [4.64, 9.07, 36.07], [2.98, 0.91, 36.09], [0.48, 3.27, 34.47], [3.8, 2.06, 34.48], [2.16, 9.16, 34.48], [4.65, 9.16, 32.95], [1.31, 2.06, 32.96], [2.98, 3.26, 32.96], [0.49, 0.93, 31.39], [2.15, 9.11, 31.4], [3.81, 2.12, 31.4], [1.34, 2.13, 29.89], [4.62, 9.1, 29.91], [2.98, 0.92, 29.89], [0.57, 3.2, 28.26], [3.89, 1.99, 28.31], [2.05, 9.18, 28.34], [4.35, 9.27, 26.83], [1.65, 2.04, 26.75], [3.14, 3.3, 26.75]], "largest_force_eV_per_A": 0.029}, "notes_on_the_results": {"warnings": ["The comparison with measurements ranked the pairs of endings by their works of separation less the learned potential's costs of cutting their faces, and wasn't repeated with this ranking."]}, "run_times": ["structure search with the learned potential PET-MAD and D3 (138 atoms): 507 s on 16 vCPUs (AMD EPYC).", "r²SCAN+rVV10 potentials and edges of a bulk crystal in our DFT code (10 atoms): 5 s on 16 vCPUs (AMD EPYC).", "HSE06 band edges of a bulk crystal in our DFT code (10 atoms): 7 s on 16 vCPUs (AMD EPYC).", "r²SCAN+rVV10 relaxation of a slab in our DFT code, 5 runs (48 to 138 atoms): 46 to 941 s each on 16 vCPUs (AMD EPYC, Intel Xeon).", "r²SCAN+rVV10 single point of a slab in our DFT code, 2 runs (138 atoms): 160 to 232 s each on 60 vCPUs (Intel Xeon).", "r²SCAN+rVV10 single point of a slab in our DFT code, 3 runs (48 to 90 atoms): 45 to 104 s each on 16 vCPUs (AMD EPYC).", "r²SCAN+rVV10 single points of two or three slabs that differ in their far faces, for the ranking, in our DFT code (24 to 36 atoms): 126 s on 16 vCPUs (Intel Xeon).", "HSE06 band edges of Ga₂O₃, at listed points and over the zone, in our DFT code (10 atoms): 16 s on 16 vCPUs (Intel Xeon)."]}